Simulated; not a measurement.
{"property": "ideal shear strength", "host": "TiSi2", "host_structure": "C49", "load": "shear on (0 0 1) along [1 0 0]", "series": ["Ideal strengths of C49 TiSi2", "The ideal strength of C49 crystals in shear on (0 0 1) along [1 0 0]"], "definition": "The crystal's (0 0 1) planes, whose normal is z, are sheared evenly towards [1 0 0], which is x, with its atoms and the other five stresses relaxed. The ideal strength is the first peak of the true stress against the engineering strain, along a path that keeps the cell's periodicity and the symmetry that the load leaves. It is an upper bound for a crystal with no defects, and real ones usually fail far below it.", "method": "r²SCAN, PBEsol and RPBE each relaxed the crystal and followed its own path, in VASP 6.6.1 (a patched build), in a cell of 6 atoms with 1,280 k-points and Methfessel–Paxton smearing of 0.2 eV. All values are from plane waves to 600 eV and the PAW datasets Ti_sv_GW and Si. Stresses were corrected for the basis's Pulay stress. An optimiser of ours relaxed whatever the load's symmetry leaves free, until what was left should change the stress by about 1% or 0.02 GPa, though a point, even the peak, can be some 6% high where the crystal is about to give way. The highest point was then nudged, within that symmetry, and relaxed again more tightly. A fall of under 2% or 0.12 GPa isn't counted as a peak. The peak is the highest calculated point, so its strain can be off by half a step, and its stress can be about 2% low. The runs had no spin, and at the highest stress a start from parallel moments found no lower state. r²SCAN's path was tested near its highest stress, and further back if it was unstable there. The test took the phonons by finite displacements (Phonopy), at the 6 wavevectors of a supercell of 36 atoms with 96 k-points, and long waves in every direction from the elastic constants under that stress. It misses instabilities at other wavevectors, and any that has healed by that strain. Wavevectors are in the conventional cell's reciprocal vectors. A long wave's stiffness isn't given where a phonon at Γ is imaginary. There is no spin–orbit coupling, zero-point motion or temperature.", "known_errors": "On the cases calculated so far, the main method missed its check against published measurements, most of them taken from abstracts or at second hand: a crystal's lowest limit in shear differed from the stress at an indenter's first pop-in by 38% (1.9 GPa) at the median of 22 crystals, and was the higher in 12, and the order was right in 83% of the pairs whose measurements differ by over 30%. In a sample of cases, a finer k-mesh with less smearing moved most peaks by under 1%, but several metals' by up to 7%. Where a curve pauses, the mesh can also decide whether that pause counts as the first peak, and so change the value severalfold. Single points in a second code, our DFT code, on the same structures gave most peak stresses within 2%, and all over 1 GPa within 6%. A metal's first slope is less certain than its peak. ", "peak_stress_GPa": {"r2SCAN": 18.4, "PBEsol": 18.9, "RPBE": 16.2}, "agreement": "The methods span 2.7 GPa, or 15% of their mean size.", "strain_at_the_peak_percent": {"r2SCAN": 21.0, "PBEsol": 21.0, "RPBE": 21.0}, "how_the_path_ends": {"r2SCAN, PBEsol and RPBE": "The stress passes through a smooth peak."}, "earlier_instability": "In r²SCAN the path becomes unstable at very roughly 15.1% strain and 17.0 GPa, which is 93% of its highest stress, by a long elastic wave that runs along about (-0.7, 0, 0.7) in x, y and z and moves the atoms along (0, 1, 0), or else by a phonon at Γ, which is imaginary in the same test. The tests place it only between 16.5 and 18.2 GPa. Beyond that the crystal would leave this path. It may fail there, or turn into a less symmetric form that carries more, which wasn't followed.", "peak_stress_over_modulus_under_this_load_r2SCAN": 0.13, "unstrained_crystal": {"space_group": "Cmcm (63)", "conventional_cell_to_which_the_indices_refer": {"r2SCAN": {"a_ang": 3.526, "b_ang": 13.524, "c_ang": 3.565}, "PBEsol": {"a_ang": 3.516, "b_ang": 13.351, "c_ang": 3.559}, "RPBE": {"a_ang": 3.567, "b_ang": 13.657, "c_ang": 3.597}}, "modulus_under_this_load_from_the_elastic_constants_r2SCAN_GPa": 142, "the_same_from_a_parabola_through_the_path's_first_three_points_r2SCAN_GPa": 142, "structure_r2SCAN": {"cell_ang": [[1.763, -6.762, 0.0], [1.763, 6.762, 0.0], [0.0, 0.0, 3.565]], "atoms_ang": ["Ti 1.763 -5.366 0.891", "Ti 1.763 5.366 2.674", "Si 1.763 3.385 0.891", "Si 1.763 -3.385 2.674", "Si 1.763 -0.787 0.891", "Si 1.763 0.787 2.674"]}}, "path_r2SCAN": {"columns": ["strain_percent", "stress_GPa", "energy_meV_per_atom", "volume_change_percent", "strain_along_z_percent", "the_Si–Si_bond_that_stretches_most_ang"], "rows": ["0.0 | 0.0 | 0.0 | 0.0 | 0.0 | 2.507", "1.4 | 1.98 | 1.2 | 0.0 | 0.0 | 2.525", "3.5 | 4.89 | 7.6 | 0.2 | 0.2 | 2.554", "7.0 | 9.43 | 29.9 | 0.7 | 0.6 | 2.606", "10.5 | 13.4 | 65.4 | 1.5 | 1.4 | 2.663", "14.0 | 16.5 | 111.7 | 2.7 | 2.4 | 2.725", "17.5 | 18.2 | 165.3 | 4.0 | 3.9 | 2.793", "21.0 | 18.4 | 221.3 | 5.4 | 5.9 | 2.866", "24.5 | 18.1 | 277.1 | 6.9 | 7.9 | 2.941", "28.0 | 17.3 | 331.0 | 8.3 | 9.8 | 3.018"]}, "tests_of_stability_r2SCAN": {"columns": ["strain_percent", "lowest_phonon", "stiffness_of_the_softest_long_wave_GPa"], "rows": ["10.5 | 4.23 THz at q = (0.333, 1, 0.167) | 74.6", "14.0 | 3.55 THz at Γ | 55.7", "17.5 | 0.99i THz at Γ | –"]}, "path_PBEsol_strain_percent_and_stress_GPa": "0.0 0.0; 1.4 2.08; 3.5 5.14; 7.0 9.94; 10.5 14.1; 14.0 17.3; 17.5 18.8; 21.0 18.9; 24.5 18.5", "path_RPBE_strain_percent_and_stress_GPa": "0.0 0.0; 1.4 1.79; 3.5 4.42; 7.0 8.51; 10.5 12.1; 14.0 14.7; 17.5 16.1; 21.0 16.2; 24.5 16.0; 28.0 15.2", "at_the_highest_stress_r2SCAN": {"space_group": "C2/c (15)", "stresses_xx_yy_zz_yz_xz_xy_GPa_tension_positive": [-0.01, 0.0, -0.01, 0.0, 18.4, 0.0], "bonds_in_the_cell_with_their_lengths_unstrained_and_here_ang": ["2 Si–Si: 2.51 to 2.87", "4 Ti–Si: 2.58 to 2.94", "4 Ti–Si: 2.66 to 2.71", "2 Si–Si: 2.38 to 2.41", "4 Ti–Si: 2.66 to 2.67", "4 Ti–Si: 2.81 to 2.76", "4 Ti–Si: 2.58 to 2.44", "2 Si–Si: 2.51 to 2.36"], "structure": {"cell_ang": [[1.781, -6.665, 0.0], [1.781, 6.665, 0.0], [0.749, 0.0, 3.775]], "atoms_ang": ["Ti 1.968 -5.281 0.944", "Ti 2.342 5.281 2.831", "Si 1.968 3.378 0.944", "Si 2.342 -3.378 2.831", "Si 1.968 -0.724 0.944", "Si 2.342 0.724 2.831"]}}, "run_times": ["r²SCAN relaxation of the crystal, in VASP (6 atoms): 825 s on 32 vCPUs (AMD EPYC).", "r²SCAN relaxations along the path, in VASP, 2 runs (6 atoms): 1,310 to 1,331 s each on 32 vCPUs (Intel Xeon).", "r²SCAN single point at the peak, and a trial of moments, in VASP (6 atoms): 583 s on 32 vCPUs (AMD EPYC).", "r²SCAN phonons and stiffness of the unstrained crystal, in VASP (36 atoms): 14,177 s on 32 vCPUs (AMD EPYC).", "r²SCAN phonons and stiffness of the strained crystal, in VASP, 3 runs (36 atoms): 8,911 to 16,644 s each on 32 vCPUs (AMD EPYC, Intel Xeon).", "PBEsol relaxation of the crystal, in VASP (6 atoms): 155 s on 32 vCPUs (AMD EPYC).", "PBEsol relaxations along the path, in VASP (6 atoms): 958 s on 32 vCPUs (AMD EPYC).", "RPBE relaxation of the crystal, in VASP (6 atoms): 186 s on 32 vCPUs (Intel Xeon).", "RPBE relaxations along the path, in VASP (6 atoms): 1,013 s on 32 vCPUs (AMD EPYC)."]}